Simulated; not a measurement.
{"material": "Pnna SnWO₄(010) on I-42d AgAlTe₂(101)", "family": "junctions of semiconductors and insulators", "design": {"substrate": "AgAlTe2", "film": "SnWO4", "fit": 1}, "method": "One abrupt interface between two stoichiometric slabs in vacuum, at 0 K, with the film strained to the substrate. Indices are on the axes of each space group's standard setting. Each crystal was relaxed beforehand in r²SCAN+rVV10 in VASP. The learned potential PET-MAD ranked its faces and endings, and with D3 chose the arrangement, and but for magnetic metals and some other magnets set the film's thinning and inner displacements and each slab's far face, which DFT holds as they are. r²SCAN+rVV10 in our DFT code (PAW, 480 eV, dipole correction) relaxed up to 6 Å on each side of the interface, and the same atoms of each slab alone, for up to three pairs of endings. The values are those of the pair with the highest work of separation less the cost of its two cuts, which is the potential's less what the bare slabs gain in DFT. Band edges are those of the unstrained bulk crystals in HSE06, plus any spin–orbit shift from r²SCAN in VASP, lined up by the atoms' potentials in each slab's middle, and followed to the interface along any field there.", "check_against_measurements": {"summary": "The valence offsets were compared with published measurements on 103 pairs, whatever face was measured, and the conduction offsets on 40, many of them derived from measured gaps. They were 0.91 and 0.93 eV off (root mean square). Half of the valence offsets were within 0.38 eV, but 19 missed by over 1 eV, and the worst by 3.9 eV. Sorted afterwards, those with a face that is said to be made neutral by a partly filled plane, or with a warning of a field, did no better than predicting no change, and those with a gap of over 6 eV were about 1.2 eV off. The work and the dipole are unchecked. About a fifth of the library was added after this comparison: most of its magnets, ordered alloys and semimetals, every crystal of over 24 atoms, and those with Pr, Nd or a noble gas.", "properties": {"valence offset": {"bar": "missed, with a mean error in a change of 0.92 eV, against a bar of 0.35 and 1.76 for predicting no change", "least_change_taken_as_resolved": "0.95 eV"}, "conduction offset": {"bar": "missed, with a mean error in a change of 0.70 eV, against a bar of 0.35 and 1.42 for predicting no change", "least_change_taken_as_resolved": "0.95 eV"}}}, "known_limit": "Our DFT code often warns that a k-mesh, which is shifted off Γ, lacks the crystal's symmetry. For 107 bulk crystals with that warning, the HSE06 gaps were within 0.1 eV of VASP's. Its effect on the slabs is untested.", "warnings": ["Nothing tests how far the two crystals would react in time, or whether this interface could be grown. Other faces, endings or oxygen contents can give very different values."], "caution": "Some of these results are doubtful; see the notes after them.", "substrate": {"formula": "AgAlTe2", "space_group": "I-42d", "lattice_lengths_A": [6.338, 6.338, 12.03], "face": "(101)", "cells_in_the_ending": 1, "outer_planes_before_relaxing": "Ag, Te at 0.7 Å, Ag at 1.4 Å, Te at 2.2 Å", "on_the_relaxed_bare_face": "each element's outermost atom lies at a depth of 0.0 Å for Te, 0.7 Å for Ag and 2.3 Å for Al", "hse06_gap_eV": 1.96, "r2scan_rvv10_gap_without_spin_orbit_coupling_eV": 1.71, "spin_orbit_coupling_included": true, "bare_ionisation_energy_eV": 5.44, "bare_electron_affinity_eV": 3.48}, "film": {"formula": "SnWO4", "space_group": "Pnna", "lattice_lengths_A": [5.564, 11.667, 4.98], "face": "(010)", "cells_in_the_ending": 1, "outer_planes_before_relaxing": "Sn, O₂ at 1.2 Å, O₂ at 2.4 Å, W₂ at 2.9 Å (the cut goes through a plane of Sn₂, and leaves it partly filled, with Sn)", "on_the_relaxed_bare_face": "each element's outermost atom lies at a depth of 0.0 Å for Sn, 0.8 Å for O and 2.4 Å for W", "note": "The lattice lengths are the unstrained crystal's, and the bare levels the strained film's.", "hse06_gap_eV": 1.78, "r2scan_rvv10_gap_without_spin_orbit_coupling_eV": 1.25, "spin_orbit_coupling_included": true, "bare_ionisation_energy_eV": 5.6, "bare_electron_affinity_eV": 3.82}, "fit": "3 cells of SnWO₄(010) on 2 of AgAlTe₂(101), with [10-1] along [11-1], in 86.2 Å² and 208 atoms; the film is strained by +4.0% and −0.3% in the plane and −0.7% along its normal", "values": {"valence_offset_eV": -0.73, "conduction_offset_eV": -0.92, "work_of_separation_J_per_m2": 0.35, "shortest_distance_across_A": 2.4, "interface_dipole_eV": -0.57, "alignment": "staggered (type II), with the lower conduction edge in SnWO₄ and the higher valence edge in AgAlTe₂"}, "standard_errors": {}, "definitions": {"valence_offset_eV": "The film's valence edge less the substrate's.", "conduction_offset_eV": "The film's conduction edge less the substrate's.", "work_of_separation_J_per_m2": "The energy to part the interface into two relaxed slabs, with the film still strained.", "shortest_distance_across_A": "The shortest distance between an atom of the substrate and one of the film.", "interface_dipole_eV": "How far joining raises the film's levels against the substrate's, from where a common vacuum level puts them."}, "search": ["the learned potential PET-MAD, with D3's dispersion, relaxed 32 placings of 2 pairs of endings, and has a work of separation of 0.38 J/m² for this one", "AgAlTe₂ ends, before relaxing and in one cell of its face, in Ag, Te at 0.7 Å, Ag at 1.4 Å, Te at 2.2 Å", "SnWO₄ ends, before relaxing and in one cell of its face, in Sn, O₂ at 1.2 Å, O₂ at 2.4 Å, W₂ at 2.9 Å (the cut goes through a plane of Sn₂, and leaves it partly filled, with Sn)"], "other_endings": ["in the same DFT with AgAlTe₂ ending in Te, Al at 0.6 Å, Te at 1.3 Å, Al at 2.0 Å, which ranks 0.11 J/m² behind: valence offset −0.63 eV, conduction offset −0.82 eV, dipole −0.58 eV and work of separation 0.23 J/m², with a bare ionisation energy of 5.55 eV for AgAlTe₂ and Sn–Al nearest across (its joined cell's furthest atom, of Al, moved 1.09 Å)"], "bonding": "shortest distance across 2.40 Å (O–Ag, the film's atom first); contacts within 1.17 times their covalent radii and 0.7 Å of both atoms' shortest: O–Ag 1.2 per nm² at 2.40 Å, Sn–Ag 2.3 per nm² at 2.79–2.84 Å, Sn–Te 1.2 per nm² at 3.18 Å", "structure": {"cell_A": [[-3.169, 6.799, 0.0], [-9.507, -6.799, 0.0], [0.0, 0.0, 60.48]], "symbols": "Te Al Te Al Te Ag Te Ag Te Al Te Al Te Ag Te Ag Te Al Te Al Te Ag Te Ag Te Al Te Al Te Ag Te Ag Te Al Te Al Te Ag Te Ag Te Al Te Al Te Ag Te Ag Te Al Te Al Te Ag Te Ag Te Al Te Al Te Ag Te Ag Sn O O O O W W O O O O Sn Sn O O O O W W O O O O Sn Sn O O O O W W O O O O Sn Sn O O O O W W O O O O Sn Sn O O O O W W O O O O Sn Sn O O O O W W O O O O Sn Sn O O O O W W O O O O Sn Sn O O O O W W O O O O Sn Sn O O O O W W O O O O Sn Sn O O O O W W O O O O Sn Sn O O O O W W O O O O Sn Sn O O O O W W O O O O Sn", "substrate_atoms": 64, "positions_from_the_learned_potential_A": [[-4.68, 1.18, 7.69], [-3.58, 3.09, 8.95], [-7.87, -1.42, 8.65], [-9.5, -6.29, 9.57], [-1.45, 2.64, 10.3], [-9.36, -1.94, 10.95], [-4.9, -0.02, 11.72], [-3.19, 2.06, 12.4], [-7.92, -2.6, 13.24], [-3.17, 6.21, 13.83], [-1.46, 1.48, 14.53], [-9.51, -3.25, 15.23], [-11.09, -1.24, 15.82], [-3.17, 0.89, 16.63], [-4.88, 2.96, 17.33], [-3.17, 5.03, 18.03], [-1.58, 0.36, 18.85], [-9.51, -4.43, 19.44], [-10.96, -2.36, 20.14], [-9.51, -0.29, 20.84], [-4.75, 1.72, 21.43], [-3.17, 3.84, 22.24], [-8.05, -0.89, 22.94], [-9.51, -5.61, 23.64], [-1.55, 3.33, 24.39], [-9.51, -1.49, 25.04], [-4.5, 0.69, 25.73], [-3.01, 2.77, 26.48], [-7.95, -2.16, 27.04], [-6.65, 0.31, 27.32], [-1.78, 2.21, 28.64], [-9.32, -2.84, 29.41], [-11.02, 1.18, 7.69], [-6.75, -3.71, 8.95], [-4.7, 5.38, 8.65], [-6.33, 0.51, 9.57], [-7.79, 2.64, 10.3], [-3.02, -1.94, 10.95], [-11.24, -0.02, 11.72], [-9.53, 2.06, 12.4], [-4.75, 4.2, 13.24], [-6.34, -0.59, 13.83], [-7.79, 1.48, 14.53], [-6.34, 3.55, 15.23], [-4.75, -1.24, 15.82], [-9.51, 0.89, 16.63], [-8.05, -3.84, 17.33], [-6.34, -1.77, 18.03], [-7.92, 0.36, 18.85], [-6.34, 2.37, 19.44], [-4.62, -2.36, 20.14], [-3.17, -0.29, 20.84], [-7.92, -5.08, 21.43], [-6.34, -2.95, 22.24], [-1.71, -0.89, 22.94], [-6.34, 1.18, 23.64], [-7.91, 3.34, 24.47], [-3.14, -1.47, 25.07], [-11.0, 0.56, 25.71], [-6.35, -4.18, 26.43], [-4.66, 4.76, 27.05], [-9.51, -6.53, 27.89], [-8.54, 1.78, 28.64], [-6.11, 2.95, 28.51], [-3.13, -1.13, 52.79], [-6.92, 2.3, 51.91], [-4.56, 0.17, 51.96], [-6.76, -1.05, 50.88], [-3.86, -1.98, 50.88], [-5.26, -0.3, 50.34], [-6.79, 3.08, 50.25], [-8.01, -3.25, 49.74], [-3.14, 0.46, 49.69], [-6.01, 3.61, 48.59], [-5.07, -1.16, 48.67], [-3.05, -1.39, 47.42], [-6.53, -2.23, 47.45], [-6.7, -0.45, 46.22], [-4.49, -2.5, 46.23], [-1.77, -0.4, 45.07], [-6.54, -3.83, 45.1], [-7.59, 3.51, 44.51], [-6.01, 0.11, 44.56], [-6.02, 4.11, 43.97], [-5.47, -1.54, 44.0], [-6.07, 0.9, 42.85], [-8.28, 2.95, 42.85], [-2.83, -1.1, 41.62], [-6.74, -2.53, 41.66], [-6.66, 2.28, 40.43], [-4.45, 0.21, 40.43], [-6.72, -0.93, 39.31], [-4.11, -2.09, 39.27], [-5.15, -0.34, 38.76], [-6.73, 3.06, 38.72], [-7.8, -3.22, 38.21], [-3.03, 0.2, 38.18], [-6.04, 3.61, 37.05], [-5.08, -1.13, 37.05], [-3.05, -1.39, 35.84], [-6.53, -2.23, 35.87], [-6.76, -0.45, 34.7], [-4.5, -2.49, 34.66], [-1.55, -0.37, 33.51], [-6.48, -4.12, 33.55], [-7.43, 3.47, 32.99], [-5.93, 0.06, 33.06], [-5.95, 4.24, 32.42], [-5.66, -1.69, 32.48], [-5.85, 0.79, 31.4], [-8.15, 2.98, 31.4], [-6.32, -2.48, 30.49], [-10.52, -3.4, 52.79], [-1.64, 0.03, 51.91], [-2.45, 4.71, 51.96], [-4.65, 3.48, 50.88], [-1.74, 2.56, 50.88], [-3.15, 4.23, 50.34], [-1.51, 0.82, 50.25], [-5.9, 1.29, 49.74], [-10.53, -1.8, 49.69], [-0.73, 1.35, 48.59], [-2.96, 3.37, 48.67], [-10.44, -3.66, 47.42], [-4.42, 2.3, 47.45], [-4.59, 4.09, 46.22], [-2.38, 2.03, 46.23], [-9.16, -2.67, 45.07], [-4.43, 0.7, 45.1], [-2.31, 1.24, 44.51], [-3.89, 4.64, 44.56], [-10.25, -4.95, 43.97], [-3.36, 3.0, 44.0], [-3.96, 5.43, 42.85], [-3.0, 0.68, 42.85], [-10.23, -3.36, 41.62], [-4.62, 2.0, 41.66], [-1.38, 0.01, 40.43], [-2.34, 4.74, 40.43], [-4.61, 3.6, 39.31], [-1.99, 2.44, 39.27], [-3.04, 4.19, 38.76], [-1.45, 0.79, 38.72], [-5.68, 1.31, 38.21], [-10.42, -2.07, 38.18], [-0.76, 1.35, 37.05], [-2.97, 3.41, 37.05], [-10.44, -3.66, 35.84], [-4.42, 2.3, 35.87], [-4.57, 4.1, 34.67], [-2.36, 2.09, 34.56], [-8.98, -2.67, 33.46], [-4.31, 0.44, 33.63], [-2.21, 1.21, 32.91], [-3.83, 4.64, 33.01], [-10.23, -4.86, 32.29], [-3.59, 2.9, 32.35], [-3.69, 5.42, 31.34], [-3.01, 0.73, 31.34], [-4.41, 2.05, 30.52], [-8.41, 1.14, 52.79], [-9.03, -2.24, 51.91], [-6.67, -4.36, 51.96], [-8.87, -5.59, 50.88], [-9.14, 0.29, 50.88], [-7.38, -4.83, 50.34], [-8.9, -1.45, 50.25], [-3.79, 5.82, 49.74], [-8.42, 2.73, 49.69], [-8.12, -0.92, 48.59], [-10.35, 1.1, 48.67], [-8.33, 0.87, 47.42], [-11.81, 0.04, 47.45], [-8.81, -4.98, 46.22], [-9.77, -0.23, 46.23], [-7.05, 1.87, 45.07], [-11.83, -1.56, 45.1], [-9.7, -1.02, 44.51], [-8.12, -4.42, 44.56], [-8.13, -0.42, 43.97], [-10.76, 0.73, 44.0], [-8.18, -3.63, 42.85], [-10.4, -1.58, 42.85], [-8.11, 1.17, 41.62], [-12.02, -0.27, 41.66], [-8.78, -2.25, 40.43], [-6.57, -4.32, 40.43], [-8.84, -5.46, 39.31], [-9.39, 0.17, 39.27], [-7.26, -4.87, 38.76], [-8.85, -1.47, 38.72], [-3.57, 5.84, 38.21], [-8.31, 2.46, 38.18], [-8.15, -0.92, 37.05], [-10.36, 1.14, 37.05], [-8.33, 0.87, 35.84], [-11.81, 0.04, 35.87], [-8.87, -5.03, 34.59], [-9.78, -0.21, 34.55], [-6.79, 1.89, 33.58], [-11.69, -1.81, 33.53], [-9.59, -1.06, 32.91], [-8.09, -4.47, 32.96], [-8.09, -0.33, 32.4], [-10.98, 0.59, 32.27], [-7.93, -3.64, 31.28], [-10.25, -1.56, 31.21], [-11.71, -0.31, 30.43]], "relaxed_positions_A": [[-4.68, 1.18, 7.69], [-3.58, 3.09, 8.95], [-7.87, -1.42, 8.65], [-9.5, -6.29, 9.57], [-1.45, 2.64, 10.3], [-9.36, -1.94, 10.95], [-4.9, -0.02, 11.72], [-3.19, 2.06, 12.4], [-7.92, -2.6, 13.24], [-3.17, 6.21, 13.83], [-1.46, 1.48, 14.53], [-9.51, -3.25, 15.23], [-11.09, -1.24, 15.82], [-3.17, 0.89, 16.63], [-4.88, 2.96, 17.33], [-3.17, 5.03, 18.03], [-1.58, 0.36, 18.85], [-9.51, -4.43, 19.44], [-10.96, -2.36, 20.14], [-9.51, -0.29, 20.84], [-4.75, 1.72, 21.43], [-3.17, 3.84, 22.24], [-8.05, -0.89, 22.94], [-9.51, -5.61, 23.64], [-1.55, 3.33, 24.39], [-9.51, -1.48, 25.04], [-4.51, 0.69, 25.75], [-3.01, 2.78, 26.48], [-7.94, -2.15, 27.05], [-6.64, 0.29, 27.35], [-1.79, 2.22, 28.66], [-9.33, -2.83, 29.38], [-11.02, 1.18, 7.69], [-6.75, -3.71, 8.95], [-4.7, 5.38, 8.65], [-6.33, 0.51, 9.57], [-7.79, 2.64, 10.3], [-3.02, -1.94, 10.95], [-11.24, -0.02, 11.72], [-9.53, 2.06, 12.4], [-4.75, 4.2, 13.24], [-6.34, -0.59, 13.83], [-7.79, 1.48, 14.53], [-6.34, 3.55, 15.23], [-4.75, -1.24, 15.82], [-9.51, 0.89, 16.63], [-8.05, -3.84, 17.33], [-6.34, -1.77, 18.03], [-7.92, 0.36, 18.85], [-6.34, 2.37, 19.44], [-4.62, -2.36, 20.14], [-3.17, -0.29, 20.84], [-7.92, -5.08, 21.43], [-6.34, -2.95, 22.24], [-1.71, -0.89, 22.94], [-6.34, 1.18, 23.64], [-7.92, 3.33, 24.48], [-3.15, -1.47, 25.07], [-11.02, 0.56, 25.72], [-6.34, -4.19, 26.44], [-4.71, 4.73, 27.08], [-9.55, -6.56, 27.88], [-8.58, 1.72, 28.67], [-6.19, 2.95, 28.51], [-3.08, -1.13, 52.77], [-6.87, 2.29, 51.89], [-4.51, 0.17, 51.94], [-6.71, -1.06, 50.86], [-3.81, -1.98, 50.87], [-5.22, -0.3, 50.32], [-6.74, 3.08, 50.23], [-7.97, -3.25, 49.72], [-3.09, 0.46, 49.67], [-5.97, 3.61, 48.58], [-5.02, -1.17, 48.65], [-3.0, -1.4, 47.4], [-6.49, -2.23, 47.43], [-6.65, -0.45, 46.2], [-4.45, -2.5, 46.21], [-1.73, -0.4, 45.05], [-6.5, -3.83, 45.08], [-7.55, 3.51, 44.5], [-5.96, 0.11, 44.54], [-5.98, 4.11, 43.95], [-5.43, -1.54, 43.98], [-6.03, 0.9, 42.83], [-8.24, 2.95, 42.83], [-2.79, -1.1, 41.6], [-6.69, -2.54, 41.64], [-6.62, 2.27, 40.42], [-4.41, 0.21, 40.41], [-6.68, -0.93, 39.29], [-4.06, -2.1, 39.26], [-5.11, -0.34, 38.75], [-6.69, 3.06, 38.7], [-7.75, -3.23, 38.19], [-2.98, 0.19, 38.16], [-5.99, 3.61, 37.04], [-5.04, -1.13, 37.03], [-3.0, -1.4, 35.82], [-6.49, -2.23, 35.85], [-6.73, -0.45, 34.69], [-4.46, -2.49, 34.66], [-1.52, -0.38, 33.51], [-6.45, -4.12, 33.55], [-7.41, 3.48, 32.98], [-5.9, 0.06, 33.05], [-5.93, 4.24, 32.41], [-5.63, -1.69, 32.48], [-5.82, 0.76, 31.37], [-8.13, 2.98, 31.4], [-6.3, -2.51, 30.46], [-10.48, -3.4, 52.77], [-1.59, 0.03, 51.89], [-2.4, 4.7, 51.94], [-4.6, 3.48, 50.86], [-1.7, 2.55, 50.87], [-3.11, 4.23, 50.32], [-1.46, 0.82, 50.23], [-5.85, 1.28, 49.72], [-10.49, -1.81, 49.67], [-0.68, 1.34, 48.58], [-2.91, 3.37, 48.65], [-10.4, -3.66, 47.4], [-4.38, 2.3, 47.43], [-4.54, 4.08, 46.2], [-2.34, 2.03, 46.21], [-9.12, -2.67, 45.05], [-4.39, 0.7, 45.08], [-2.27, 1.24, 44.5], [-3.85, 4.64, 44.54], [-10.2, -4.96, 43.95], [-3.32, 2.99, 43.98], [-3.91, 5.43, 42.83], [-2.96, 0.68, 42.83], [-10.18, -3.37, 41.6], [-4.58, 2.0, 41.64], [-1.34, 0.01, 40.42], [-2.3, 4.74, 40.41], [-4.57, 3.6, 39.29], [-1.95, 2.44, 39.26], [-2.99, 4.19, 38.75], [-1.41, 0.79, 38.7], [-5.64, 1.31, 38.19], [-10.38, -2.07, 38.16], [-0.71, 1.34, 37.04], [-2.93, 3.4, 37.03], [-10.4, -3.66, 35.82], [-4.38, 2.3, 35.85], [-4.55, 4.09, 34.66], [-2.34, 2.09, 34.55], [-8.95, -2.68, 33.45], [-4.28, 0.44, 33.63], [-2.18, 1.2, 32.9], [-3.8, 4.64, 33.0], [-10.2, -4.88, 32.28], [-3.56, 2.9, 32.36], [-3.69, 5.41, 31.32], [-2.98, 0.71, 31.34], [-4.38, 2.05, 30.5], [-8.37, 1.13, 52.77], [-8.99, -2.24, 51.89], [-6.63, -4.36, 51.94], [-8.83, -5.59, 50.86], [-9.09, 0.29, 50.87], [-7.33, -4.83, 50.32], [-8.86, -1.45, 50.23], [-3.74, 5.82, 49.72], [-8.37, 2.73, 49.67], [-8.08, -0.92, 48.58], [-10.31, 1.1, 48.65], [-8.29, 0.87, 47.4], [-11.77, 0.03, 47.43], [-8.77, -4.98, 46.2], [-9.73, -0.24, 46.21], [-7.01, 1.86, 45.05], [-11.78, -1.57, 45.08], [-9.66, -1.03, 44.5], [-8.08, -4.43, 44.54], [-8.09, -0.42, 43.95], [-10.71, 0.73, 43.98], [-8.14, -3.64, 42.83], [-10.35, -1.59, 42.83], [-8.07, 1.17, 41.6], [-11.98, -0.27, 41.64], [-8.73, -2.26, 40.42], [-6.52, -4.33, 40.41], [-8.79, -5.46, 39.29], [-9.34, 0.17, 39.26], [-7.22, -4.87, 38.75], [-8.8, -1.48, 38.7], [-3.53, 5.84, 38.19], [-8.26, 2.46, 38.16], [-8.11, -0.92, 37.04], [-10.32, 1.14, 37.03], [-8.29, 0.87, 35.82], [-11.77, 0.03, 35.85], [-8.84, -5.02, 34.59], [-9.75, -0.2, 34.55], [-6.76, 1.88, 33.56], [-11.66, -1.81, 33.52], [-9.57, -1.06, 32.9], [-8.06, -4.46, 32.95], [-8.06, -0.34, 32.38], [-10.95, 0.59, 32.28], [-7.9, -3.67, 31.26], [-10.23, -1.56, 31.21], [-11.7, -0.3, 30.43]], "largest_force_eV_per_A": 0.07}, "notes_on_the_results": {"warnings": ["SnWO₄'s bare levels, and so the dipole, are those of its partly filled plane, and may be far from a real surface's. So may the line-up, where the crystals hardly bond.", "The joined cell has rearranged, moving an atom of Ag in AgAlTe₂ by 1.4 Å, and another search could end elsewhere.", "Alone, the slab of AgAlTe₂ has rearranged, moving an atom of Ag by 1.3 Å. Its bare levels are that slab's, and the work is measured against it."]}, "run_times": ["structure search with the learned potential PET-MAD and D3 (208 atoms): 567 s on 16 vCPUs (AMD EPYC).", "r²SCAN+rVV10 potentials and edges of a bulk crystal in our DFT code, 2 runs (8 to 24 atoms): 5 to 9 s each on 16 vCPUs (AMD EPYC).", "HSE06 band edges of a bulk crystal in our DFT code (8 atoms): 17 s on 16 vCPUs (AMD EPYC).", "HSE06 band edges of a bulk crystal in our DFT code (24 atoms): 11 s on 60 vCPUs (AMD EPYC).", "r²SCAN+rVV10 relaxation of a slab in our DFT code, 5 runs (64 to 208 atoms): 67 to 1,249 s each on 16 vCPUs (AMD EPYC, Intel Xeon).", "r²SCAN+rVV10 single point of a slab in our DFT code, 5 runs (64 to 208 atoms): 44 to 694 s each on 16 vCPUs (AMD EPYC, Intel Xeon)."]}